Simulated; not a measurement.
{"formula": "Ra2CeS4", "space_group": "Pbam", "property": "orbital make-up of the electronic states", "method": {"name": "r²SCAN+rVV10, with Löwdin's projections of the states", "program": "our DFT code", "known_error": "In our tests on 61 crystals, our DFT code and VASP agreed within 0.05 eV on a centre and 1 point on a share nine times in ten, but another choice of orbitals often changes a share by 10 to 60% of itself, and typically moves a centre by 0.1 eV, or by 0.3 for an early metal's d and 0.7 for a metal's p."}, "notes": ["Our DFT code projects the states on free atoms' orbitals, made orthogonal by Löwdin's method, and our own script averages over energy, so counts and shares are approximate.", "A shell's centre is the mean energy of the middle 80% of its filled states, over all its element's atoms, and its marks are the means around their 10% and 90% points. Its count includes its share of the bonds, so a formally empty shell has one too.", "Energies are from the valence-band top, and states are counted down to −12 eV, or −17 for Ce 5d and S 3p. A shell may have gaps between its marks, so its centre is a mean and needn't be a level. Weight in a distant band can pull a mark far out, and the centre too.", "The shares of the highest filled and the lowest empty state are means over any states that are degenerate with them. Those within 0.3 eV can differ, since a flatter band nearby can outweigh that state.", "The rest of the states lies in shells that aren't named, such as most elements' outer s, or in no orbital, as between the atoms. Most metals' empty p shells aren't projected on, so their neighbours' counts and shares take in part of that weight.", "The empty d shell of Ra is projected on for the shares, and not for the counts.", "The d shells of Ra and Ce are wide enough to take in part of the neighbours' states, so their weight in the filled states can be too high.", "These states are calculated without spin–orbit coupling, which would split Ce 4f.", "The remaining notes are on the crystal's structure and ground state.", "Nearly all the compounds of Ra from which the hull is built are copies of like elements' compounds, so a missing competing phase is likelier than usual.", "r²SCAN leaves the 4f electron of trivalent Ce at the Fermi level, which can make an insulator a metal. A partly filled 4f shell has several states in r²SCAN, and a calculation can end in one that is up to 0.1 eV per atom above the lowest.", "The gap in r²SCAN+rVV10 is typically 20 to 30% too narrow, by our tests.", "With spin–orbit coupling a gap in r²SCAN+rVV10 is usually too narrow, so it needn't be nearer the real one than the gap without."], "caution": "The crystal's structure or ground state is in some doubt; see the notes after the results.", "values": {"filled_shells": {"Ce 5d": {"electrons_per_atom": 2.1, "centre_eV": null, "lower_mark_eV": null, "upper_mark_eV": -0.9}, "Ce 4f": {"electrons_per_atom": 1.0, "centre_eV": -0.42, "lower_mark_eV": -1.1, "upper_mark_eV": -0.1}, "S 3p": {"electrons_per_atom": 5.0, "centre_eV": -1.02, "lower_mark_eV": -2.0, "upper_mark_eV": -0.3}}, "shares_within_0.3_eV_of_the_valence_band_top_percent": {"S 3p": 80, "Ce 4f": 13, "Ra 6d": 3, "Ce 5d": 1, "the rest": 3}, "shares_within_0.3_eV_of_the_conduction_band_bottom_percent": {"Ce 4f": 97, "S 3p": 2, "Ra 6d": 1}, "shares_of_the_highest_filled_state_percent": {"S 3p": 71, "Ce 4f": 26, "Ra 6d": 1, "the rest": 2}, "shares_of_the_lowest_empty_state_percent": {"Ce 4f": 97, "Ra 6d": 2, "S 3p": 1}}, "structure": {"cell": {"a": 7.912, "b": 12.584, "c": 4.397}, "sites": [["Ra", "4g", 0.0768, 0.3206, 0], ["Ce", "2b", 0, 0, 0.5], ["S", "4g", 0.2092, 0.0519, 0], ["S", "4h", 0.1336, 0.8062, 0.5]], "relaxed_in": "r²SCAN+rVV10", "starting_structure": "a guess, made by putting other elements into another crystal's structure, with its cell estimated from like compounds, by learned potentials and a fit to DFT's volumes"}, "ground_state": {"method": "r²SCAN+rVV10", "program": "our DFT code", "energy_above_hull_meV_per_atom": 15, "magnetic_order": "none"}, "notes_on_the_results": {"notes": ["Part of Ce 5d lies far down, among the s bands, which pull its lower mark down to −11.0 eV, and can pull its centre too, which comes out at −2.76 eV, so neither is given as a value.", "The remaining notes are on the crystal's structure and ground state.", "Its Ce comes out tetravalent, with no moment, which is doubtful in a compound without N, O, F or Cl: in our tests Ce was trivalent in all 30 such compounds that had a gap and a measured structure, though most of their formulas ask for that. So the real crystal, if it exists, may have moments on Ce, and then a narrower gap or none, whatever the method's usual error."]}, "run_times": {"this_property": ["Our DFT code, r²SCAN+rVV10 single point with density of states, 2 runs (14 atoms, 72 k-points, 455-point k-mesh for the density of states): 61 to 65 s each on 16 vCPUs (Intel Xeon).", "Of these, the runs added for the analysis of the shells (methods run: r²SCAN+rVV10) used 17 vCPU-minutes.", "Of these, the runs added for the analysis of the band edges (methods run: r²SCAN+rVV10) used 16 vCPU-minutes.", "A calculation may also rest on runs that weren't added for it."]}}